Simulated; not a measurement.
{"series": "Pairs of S on a site of N with a defect between the sites in wurtzite GaN, at the charge 0", "what_changes": "the partner", "about": "These values are gathered from the members' own records, and the series may have further members that aren't given here. A pair of members is compared in the methods that have both. The methods disagree on it if two put it in opposite orders, each by more than any stated margin, and it's otherwise too close to tell if one is within that margin. Signs are counted likewise. A percentage is null where the mean size is within the margin. Agreement between methods doesn't show that they're right.", "quantities": [{"quantity": "the relaxation volume, in Å³", "methods_and_checks": ["Plane-wave PAW DFT, from supercells' stresses, with each method on its own lattice. Against measurements, and as a share of their mean size, HSE06 missed the volumes of 12 dopants in Si, Ge, GaAs and diamond by 20% on average, the pressure shifts of 16 levels in Si, Ge, GaAs and InP by 19%, and the traceless dipoles of 6 defects in Si and diamond by 26%, with every clear sign right. Most of those levels' shifts are largely the band's own. No other host was checked, and so no oxide or nitride."], "members": [{"member": "an interstitial F", "HSE06": 19.8, "DD-r²SCAN": 19.5, "r²SCAN": 20.0}, {"member": "an interstitial H", "HSE06": 16.2, "DD-r²SCAN": 16.0, "r²SCAN": 16.3}, {"member": "an interstitial N", "note": "At the charge +1 the two parts aren't bonded to each other, but lie on opposite sides of one Ga. At the charge 0 the two parts aren't bonded to each other, but lie on opposite sides of one Ga.", "HSE06": 24.6, "DD-r²SCAN": 24.2, "r²SCAN": 24.7}], "agreement": {"margin": 0.7, "all methods": {"on_each_member's_sign": {"agree": 3, "disagree": 0}, "on_each_pair's_order": {"agree": 3, "disagree": 0}}, "DD-r²SCAN against HSE06": {"on_each_member's_sign": {"agree": 3, "disagree": 0}, "on_each_pair's_order": {"agree": 3, "disagree": 0}, "mean_difference": -0.3, "mean_absolute_difference_as_percent_of_the_mean_size": 1.5, "mean_absolute_difference_in_changes_between_members_as_percent_of_their_mean_size": 2.4}, "r²SCAN against HSE06": {"on_each_member's_sign": {"agree": 3, "disagree": 0}, "on_each_pair's_order": {"agree": 3, "disagree": 0}, "mean_difference": 0.133, "mean_absolute_difference_as_percent_of_the_mean_size": 0.7, "mean_absolute_difference_in_changes_between_members_as_percent_of_their_mean_size": 1.2}}}]}